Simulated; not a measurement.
{"property": "local vibrational modes of a defect", "host": "α-quartz SiO₂", "formula": "SiO2", "defect": "B on a site of Si paired with an interstitial Li", "symbol": "B_Si–Li_i", "charge": "0", "space_group_of_the_host": "P3_221", "series": ["Local modes of B on a site of Si paired with another defect, in α-quartz SiO₂", "Local modes of B_Si–Li_i in α-quartz SiO₂, by charge", "Local modes of B_Si–Li_i(0) across hosts"], "method": "Every value is calculated by DFT, and not measured, in the plane-wave PAW program VASP 6.6.1, and is in the meta-GGA r²SCAN unless it's under another method's name. The cell has 72 sites, on the lattice of r²SCAN in our DFT code, with one mean-value k-point, a cutoff of 500 eV and the PAW files B_GW, Li_sv_GW, O_GW_new and Si. Each run began with a rough one in PBEsol. The form and spin that it starts from were the lowest at this charge in HSE06, in a search of many sites, shapes and spins in our DFT code, on an earlier build, in which this charge is stable for some Fermi levels. That leaves out states whose carrier spreads into the host's bands. Such a search misses a lower form in about 4% of cases. r²SCAN relaxed that start, and moved the light atom (B#1) by ±0.02 Å along three axes. The other force constants began as the perfect supercell's in r²SCAN, with guessed springs for new bonds. Those that a local mode needs were then calculated, by further moves along it, until at least 95% of it lay along calculated moves. That analysis is by our own code. To compare methods, the screened hybrid HSE06 and the GGAs PBEsol and RPBE were each set to relax the defect in that cell, and to move it there along the highest of those modes, up to three (only the highest of a degenerate set), allowing for a small change in their shape. All keep that one lattice. Each method's own would change its values. There is no dispersion term, spin–orbit coupling, temperature or zero-point expansion of the lattice.", "lab_check": "For modes of heavier atoms, r²SCAN passed a check against 45 measured lines in semiconductors, with none in an oxide. It found no mode for one. Its harmonic values of the rest were 2.0% off on average and 9% at worst, and its changes between defects in one host were 8% off, with the right sign in 269 of the 270 that were over 3%. HSE06 was about 2% off, and PBEsol and RPBE 3 to 4% too low. Over both H and heavier atoms, 45 isotope shifts were 4.6% off. Most of the measured lines were read in abstracts, reviews and tables, and no mode in a gap of the host's bands was among them.", "known_error": "In 95 defects in oxides, nitrides and other crystals with wide gaps, a cell of about twice this size changed local modes by 0.5% on average and 2.6% at most, but for one that relaxed otherwise. A 2×2×2 k-mesh changed those of about 120 defects by 0.2% on average and 3% at most. Harder PAW files at 950 eV changed 115 defects' modes by 0.5% on average and 7% at most. Moving every atom changed three defects' by at most 0.2%. A mode near a band's edge can count as local in one cell and not in another, and one can be missed if it's weakly localised, above all in a gap, or if it lies mostly on a displaced neighbour. Under 1,000 cm⁻¹ HSE06's values, which come from its forces, are now and then rough. ", "definitions": "A local mode here lies outside the perfect crystal's phonon bands (over 1% above their top, or in a gap and 2.5% clear of them), and has at least 30% of its kinetic energy on the light atoms and their neighbours. The defect's other atoms may have modes of their own, which are given apart, and only where they were calculated and lie over 2% above the bands. The point group is that of the atoms within about 3 Å of the defect, to 0.05 Å. Modes that it makes degenerate are given as one, at their mean, since the cell's shape and its k-points can split them, and can lower the point group too. Wavenumbers are harmonic unless they're called anharmonic, and are for each element's commonest isotope. Whether a mode shows in infrared absorption or Raman scattering isn't calculated. A light atom's force constants and own wavenumbers are with every other atom held, along its three principal axes, and aren't lines of a spectrum. Its quartiles are those of the wavenumbers among which its kinetic energy along that axis is shared once all atoms move. Inside the host's bands these are rough, since they rest mostly on the perfect crystal's force constants, and are no sharp lines. A small v is a vacancy.", "structure_in_r²SCAN": {"shape": "One Li lies between the sites, with 4 O at 1.87 to 2.05 Å and 1 B at 2.42 Å. One B lies on a 4-fold site of Si, with 4 O at 1.44 to 1.52 Å and 1 Li at 2.42 Å. Those two atoms are 2.42 Å apart.", "point_group": "C1, but within 0.15 Å of C2", "atoms_Å": {"B#1": "0.000 0.000 0.000", "O#2": "-0.888 0.453 -1.034", "O#3": "0.117 0.938 1.085", "O#4": "-0.420 -1.351 0.545", "O#5": "1.361 -0.330 -0.596", "Li#6": "1.174 -2.112 -0.074", "Si#7": "2.393 0.179 -1.723", "Si#8": "-1.345 -1.979 1.706", "Si#9": "-2.307 0.185 -1.704", "Si#10": "1.037 2.076 1.701"}, "largest_force_left_eV/Å": 0.009}, "electrons_in_r²SCAN": {"net_spin_μB": 0, "least_gap_within_one_spin_at_the_k_point_eV": 6.45, "energies_of_other_net_spins_above_it_unrelaxed_eV": {"2 μB": 6.84}}, "top_of_the_host's_phonon_bands_in_r²SCAN": "1226 cm⁻¹, from the force constants of a perfect cell of 144 sites. Those lack the long-range field of the longest longitudinal optical waves, which may lie higher, or in a gap. Without that field a gap among the optical bands can also close, and a mode in it then isn't listed.", "local_modes": [{"r²SCAN_wavenumber_cm⁻¹": 1030, "degeneracy": 1, "lies": "in the gap between the host's phonon bands, from 861 to 1062 cm⁻¹", "motion": "It's mostly a motion of other atoms, with under a tenth of its kinetic energy on B#1.", "shares_of_its_kinetic_energy": {"O#4": 0.26, "O#5": 0.25, "O#2": 0.09, "Si#7": 0.09, "Si#8": 0.09, "O#3": 0.07, "Si#9": 0.04, "Si#10": 0.03}, "moves_for_a_longest_of_1": {"B#1": "-0.04 0.06 -0.06", "O#2": "0.48 0.10 0.34", "O#3": "-0.30 -0.30 -0.27", "O#4": "-0.60 -0.43 0.67", "O#5": "0.67 0.32 -0.64", "Li#6": "0.04 -0.07 -0.01", "Si#7": "-0.30 -0.09 0.31", "Si#8": "0.23 0.22 -0.32", "Si#9": "-0.26 -0.01 -0.11", "Si#10": "0.14 0.18 0.08"}, "changes_of_bonds_with_those_moves": {"B#1–O#2": -0.6, "B#1–O#3": -0.41, "B#1–O#4": 0.85, "B#1–O#5": 0.81, "B#1–Li#6": 0.15}, "by_method_cm⁻¹": {"r²SCAN": 1030, "HSE06": 1047, "PBEsol": 1014, "RPBE": 993}, "methods'_range_as_%_of_their_mean": 5.2}, {"r²SCAN_wavenumber_cm⁻¹": 961, "degeneracy": 1, "lies": "in the gap between the host's phonon bands, from 861 to 1062 cm⁻¹", "motion": "It's mostly a motion of other atoms, with under a tenth of its kinetic energy on B#1.", "shares_of_its_kinetic_energy": {"O#4": 0.31, "O#5": 0.3, "Si#7": 0.16, "Si#8": 0.16}, "moves_for_a_longest_of_1": {"B#1": "-0.05 0.03 -0.07", "O#2": "0.00 0.04 -0.06", "O#3": "0.05 -0.02 -0.05", "O#4": "-0.51 -0.52 0.69", "O#5": "-0.70 -0.21 0.68", "Li#6": "0.08 0.05 -0.05", "Si#7": "0.37 0.15 -0.39", "Si#8": "0.30 0.25 -0.39"}, "changes_of_bonds_with_those_moves": {"B#1–O#4": 0.88, "B#1–O#5": -0.82}, "by_method_cm⁻¹": {"r²SCAN": 961, "HSE06": 976, "PBEsol": 947, "RPBE": 927}, "methods'_range_as_%_of_their_mean": 5.1}, {"r²SCAN_wavenumber_cm⁻¹": 938, "degeneracy": 1, "lies": "in the gap between the host's phonon bands, from 861 to 1062 cm⁻¹", "shares_of_its_kinetic_energy": {"B#1": 0.51, "Si#9": 0.13, "Si#10": 0.12, "O#2": 0.05, "O#3": 0.05}, "moves_for_a_longest_of_1": {"B#1": "-0.40 -0.19 -0.90", "O#2": "-0.25 -0.09 0.02", "O#3": "-0.17 -0.17 0.06", "O#4": "0.06 0.07 0.07", "O#5": "0.10 0.00 0.07", "Si#9": "0.28 0.06 0.14", "Si#10": "0.17 0.22 0.13"}, "changes_of_bonds_with_those_moves": {"B#1–O#2": -0.72, "B#1–O#3": 0.75}, "direction_of_B#1's_move": "26° from the c axis", "isotopes_in_r²SCAN": [{"change": "¹⁰B in place of ¹¹B at B#1", "wavenumber_cm⁻¹": 959, "shift_cm⁻¹": 20.8}], "by_method_cm⁻¹": {"r²SCAN": 938, "HSE06": 953, "PBEsol": 924, "RPBE": 916}, "methods'_range_as_%_of_their_mean": 3.9}, {"r²SCAN_wavenumber_cm⁻¹": 898, "degeneracy": 1, "lies": "in the gap between the host's phonon bands, from 861 to 1062 cm⁻¹, but so near them that the longest longitudinal optical waves, which the cell lacks, may reach it", "shares_of_its_kinetic_energy": {"B#1": 0.66, "Si#10": 0.04, "Si#9": 0.04, "O#4": 0.03, "O#5": 0.03, "O#2": 0.03, "O#3": 0.02}, "moves_for_a_longest_of_1": {"B#1": "-0.44 0.90 0.03", "O#2": "-0.01 -0.16 0.03", "O#3": "0.12 -0.06 -0.04", "O#4": "0.05 -0.17 -0.01", "O#5": "0.13 -0.12 -0.03", "Li#6": "0.08 -0.13 0.00", "Si#7": "-0.01 0.06 -0.02", "Si#8": "-0.06 0.03 0.04", "Si#9": "0.13 0.05 0.06", "Si#10": "-0.11 -0.09 -0.07"}, "changes_of_bonds_with_those_moves": {"B#1–O#2": -0.6, "B#1–O#3": -0.63, "B#1–O#4": 0.8, "B#1–O#5": 0.76, "B#1–Li#6": 1.15}, "direction_of_B#1's_move": "88° from the c axis", "isotopes_in_r²SCAN": [{"change": "¹⁰B in place of ¹¹B at B#1", "wavenumber_cm⁻¹": 927, "shift_cm⁻¹": 29.1}]}], "light_atoms_in_r²SCAN": [{"atom": "B#1", "neighbours_Å": {"O#2": 1.437, "O#3": 1.439, "O#4": 1.517, "O#5": 1.522, "Li#6": 2.418}, "principal_axes": [{"axis": "0.46 0.21 0.86", "force_constant_eV/Å²": 34.1, "own_wavenumber_cm⁻¹": 917, "quartiles_cm⁻¹": [940, 940, 1070]}, {"axis": "-0.44 0.90 0.02", "force_constant_eV/Å²": 28.0, "own_wavenumber_cm⁻¹": 831, "quartiles_cm⁻¹": [800, 900, 900]}, {"axis": "0.77 0.39 -0.51", "force_constant_eV/Å²": 21.6, "own_wavenumber_cm⁻¹": 730, "quartiles_cm⁻¹": [630, 790, 810]}]}], "bonds_by_method_Å": {"mean from B#1 to O#2 and O#3": {"r²SCAN": 1.438, "HSE06": 1.434, "PBEsol": 1.442, "RPBE": 1.449}}, "host_crystal": {"primitive_cell_Å": ["4.9192 0.0000 0.0000", "-2.4596 4.2602 0.0000", "0.0000 0.0000 5.4160"], "supercell_matrices": {"72 sites": [[-1, -2, -1], [1, 2, -1], [2, 0, -1]]}}, "run_times": ["r²SCAN relaxation, force constants and local modes, in VASP, in the small cell (73 atoms): 2,096 s on 16 vCPUs (AMD EPYC).", "HSE06 relaxation and displacements, in VASP, in the small cell (73 atoms): 2,190 s on 16 vCPUs (AMD EPYC).", "PBEsol relaxation and displacements, in VASP, in the small cell (73 atoms): 314 s on 16 vCPUs (AMD EPYC).", "RPBE relaxation and displacements, in VASP, in the small cell (73 atoms): 434 s on 16 vCPUs (AMD EPYC).", "r²SCAN single point at another spin, in VASP, in the small cell (73 atoms): 156 s on 16 vCPUs (Intel Xeon)."]}